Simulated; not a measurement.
{"film": "amorphous In–Ga oxide (In:Ga = 1:2)", "defect": "an added H₂ molecule", "series": "H₂ molecules in amorphous In–Ga oxide (In:Ga = 1:2), from site to site", "method": "Plane-wave PAW DFT in our DFT code, at the one k-point (¼, ¼, ¼) and at the film's own fixed lattice. r²SCAN found the structures, with the middle of a smooth cutoff at 330 eV in the searches and then at 540 eV. HSE06, DD-PBE0 and HISS are single points at those structures, at 510 eV. DD-PBE0 has 1/ε∞ = 0.284 of exact exchange, by the film's calculated ε∞, and HISS is a double range-separated hybrid. An even number of electrons was relaxed without spin, and then tested for a lower magnetic state in r²SCAN, but in the hybrids only at saddles with a narrow gap. \"HSE06, relaxed\" is no single point, but has each structure converged again in HSE06. At each charge DFT relaxed starting structures about the site, and for a full shell that stayed there a learned potential proposed more. The lowest form at the site was taken, which needn't be the lowest in the cell. Where hops were searched, it then settled, step by step, into any lower minimum that it reaches with its electrons kept, either over less than 0.2 eV or, if that minimum is no hop away, by a way no higher than its lowest hop. Values are for the settled form unless they say otherwise. Only intact H₂ was searched, and a split pair may lie lower. Its turning is treated as a harmonic vibration, which is crude in a wide void. A hop moves an O or H by over 1.5 Å to another site, or changes what an H is bonded to. It keeps any trapped electrons at every minimum and saddle on its way, and in r²SCAN has a barrier back of at least 0.15 eV. Its barrier is r²SCAN's highest saddle over the start, with no zero-point energy or correction for images. Where it has several, those within 0.1 eV of that one were tested too, and some lower ones, as where its prefactor is large. Its rate adds the waiting time over any of them that lengthens the wait by a quarter or more in some method. An untested one may still be the slowest. A rate is along that one way, and counts no time in any minimum but the start. A hop's end may fall further. A single hop may be undone, so these aren't the activation energies of diffusion. Climbing-image nudged elastic bands (NEBs) ran towards the likeliest neighbouring minima. A saddle was sought at each hump, and any that converged was relaxed down both sides, until saddles, or NEBs with no hump, joined the two ends, or a few rounds had run. The lowest hops found are given, with each sort of end in turn. Rates are from harmonic transition-state theory with quantum modes and no thermal expansion, times Skodje and Truhlar's tunnelling factor for a parabolic barrier. A prefactor is one saddle's rate divided by exp(−barrier/kT), so it includes the zero-point energy, which the barrier leaves out. Every method's rate has r²SCAN's prefactor, in which any other mode within 15 cm⁻¹ of zero counts as 15. The modes are the whole cell's, at the lower cutoff. Structures and charges are r²SCAN's. In, Ga and Zn count as bonded to O within 2.65, 2.35 and 2.5 Å, and to H within 2.45, 2.2 and 2.25. A bond to O is broken or made if it passes that by 0.15 Å on both sides. Coordinates are in Å from the O, the vacant site, the H or the middle of two H.", "film's_making": "The film is modelled by 8 cubic, periodic and stoichiometric cells of 180 atoms, with no surface and no hydrogen of their own. A learned potential cooled each from a melt, at 10 K/ps from 1,900 to 700 K, at no pressure. r²SCAN relaxed the cells to zero pressure, though a cube keeps a shear stress of about 1 GPa, and aged them: it put a vacancy (neutral, and +2) or a proton at each O, or a hydride beside each metal atom, relaxed, undid that and relaxed again, and kept any form that was over 0.04 eV lower with no O–O or metal–metal bond. A wider search can still find lower ones. A sputtered or ALD film isn't made so, and its structure may differ.", "known_errors": "At 34 sites r²SCAN's search was repeated with twice the effort and another seed. Of their 50 lowest barriers, 37 stayed within 0.05 eV. The rest moved by a median of 24%, and three several-fold, mostly as the defect began in another form. At the full cutoff and with opposite finite differences, 12 hops' r²SCAN prefactors moved by 0.08 of a decade (root mean square; 20%), but the harmonic approximation itself wasn't tested. Converged again in cells eight times as large, in r²SCAN at the lower cutoff, 61 barriers moved by 0.10 eV (root mean square; 12% of their mean), and most where the defect rearranges the film widely. Nine more had saddles whose filled level lay over r²SCAN's conduction edge or within 0.3 eV of it, and at least four of those ionised. Even with their electrons kept at the defect, the nine fell by 25% on average (17% in HSE06 at those structures), and two by over 75%. At the same structures, 31 r²SCAN barriers differed in VASP by 0.05 eV (root mean square; 6%). Against the RPA at the same structures, 36 barriers of defects with H were on average 12% lower in r²SCAN, and 7 to 8% in HSE06 and DD-PBE0, while HISS's scattered by 12%. For 24 of bare vacancies, the root mean square difference was 5% in HSE06 and DD-PBE0, 10% in r²SCAN and 14% in HISS.", "lab_check": "We found no measured barrier or rate that is known to be this defect's, so these values are unchecked. Models of films' anneals and transistors' drift that were built on like calculations have missed their tests against measurements.", "cell": {"atoms": "In24 Ga48 O108", "side_Å": 13.18, "film's_density_g/cm³": 5.82}, "site": "cell 8, site 87, an O that was chosen beside its cell's widest void", "charges": [{"charge": "0", "start": {"hydrogen_is": "H₂", "hydrogen": [{"nearest_O_Å": 2.305, "its_metals": "In at 2.43 Å (5 O)", "other_H_Å": 0.749, "Bader_charge_e": -0.01}, {"nearest_O_Å": 2.298, "other_H_Å": 0.749, "Bader_charge_e": 0.0}]}, "search": "33 relaxations at neighbouring places, 29 NEBs and 41 saddles", "hops": [{"hop": "H₂ moves to another place", "saddles_on_the_way": 1, "H_moves_Å": [3.66, 3.7], "film's_change": {"furthest_move": "O by 0.26 Å"}, "saddle": {"its_unstable_mode_moves_most": "H", "hydrogen": [{"nearest_O_Å": 1.999, "other_H_Å": 0.74, "Bader_charge_e": 0.0}, {"nearest_O_Å": 2.081, "other_H_Å": 0.74, "Bader_charge_e": -0.03}], "atoms_within_3.5_Å_of_the_moving_H_xyz": "H 0.00 0.00 0.00; H 0.64 -0.37 -0.08; O -2.00 0.41 -0.38; O 0.89 2.15 -0.23; O -1.00 -1.58 1.66; O 1.31 -2.19 -0.57; In -1.10 2.36 -0.86; O 2.84 0.24 0.45; In -0.67 -2.81 0.06; Ga 2.06 1.81 1.10; In -2.52 -0.05 1.61; O -0.15 1.81 -2.66; In 1.86 1.66 -2.04; Ga -3.03 -0.63 -1.47", "imaginary_wavenumber_cm⁻¹": 253}, "end": {"hydrogen_is": "H₂", "hydrogen": [{"nearest_O_Å": 2.428, "other_H_Å": 0.747, "Bader_charge_e": -0.09}, {"nearest_O_Å": 2.354, "other_H_Å": 0.747, "Bader_charge_e": 0.08}]}, "end_over_the_start_eV": {"r²SCAN": 0.13, "HSE06": 0.14, "DD-PBE0": 0.14, "HISS": 0.16, "HSE06, relaxed": 0.14}, "barrier_eV": {"r²SCAN": 0.53, "HSE06": 0.49, "DD-PBE0": 0.49, "HISS": 0.48, "HSE06, relaxed": 0.48}, "barrier's_range_across_methods": {"eV": 0.06, "percent_of_their_mean": 11}, "zero-point_change_eV": -0.01, "rates": {"100 °C": {"prefactor_THz": 10.0, "log10_of_the_rate_per_second": {"r²SCAN": 5.8, "HSE06": 6.4, "DD-PBE0": 6.5, "HISS": 6.6, "HSE06, relaxed": 6.5}, "range_in_decades": 0.7, "H's_rate_over_D's": 1.3}, "250 °C": {"prefactor_THz": 11.0, "log10_of_the_rate_per_second": {"r²SCAN": 7.9, "HSE06": 8.3, "DD-PBE0": 8.4, "HISS": 8.4, "HSE06, relaxed": 8.4}, "range_in_decades": 0.5, "H's_rate_over_D's": 1.3}, "400 °C": {"prefactor_THz": 11.0, "log10_of_the_rate_per_second": {"r²SCAN": 9.1, "HSE06": 9.4, "DD-PBE0": 9.4, "HISS": 9.5, "HSE06, relaxed": 9.4}, "range_in_decades": 0.4, "H's_rate_over_D's": 1.3}}}, {"hop": "from H₂ to one H on metal and a hydroxyl", "saddles_on_the_way": 1, "H_moves_Å": [1.95, 0.69], "film's_change": {"furthest_move": "O by 0.33 Å", "bonds_broken": "1 Ga–O"}, "saddle": {"its_unstable_mode_moves_most": "H", "hydrogen": [{"nearest_O_Å": 1.219, "next_O_Å": 2.67, "between_those_O_Å": 2.86, "nearest_O's_metals": "In at 2.06 Å (6 O), In at 2.19 Å (5 O), In at 2.25 Å (5 O)", "other_H_Å": 1.007, "Bader_charge_e": 0.41}, {"nearest_O_Å": 2.168, "its_metals": "In at 2.18 Å (5 O), In at 2.29 Å (5 O)", "other_H_Å": 1.007, "Bader_charge_e": -0.42}], "atoms_within_3.5_Å_of_the_moving_H_xyz": "H 0.00 0.00 0.00; H -0.33 0.61 -0.73; O 0.39 -1.07 0.43; In 0.67 -1.18 -1.74; O 2.03 1.06 1.38; In -1.63 -1.95 0.92; In 0.93 2.32 -1.20; O 1.72 0.61 -2.17; O -1.42 -2.25 -1.10; O -0.01 2.82 0.66; In 1.96 -1.27 1.74; O -2.78 1.22 0.47; O -1.77 -0.63 2.49", "imaginary_wavenumber_cm⁻¹": 998}, "end": {"hydrogen_is": "one H on metal and a hydroxyl", "hydrogen": [{"nearest_O_Å": 0.973, "next_O_Å": 2.25, "between_those_O_Å": 2.75, "nearest_O's_metals": "In at 2.07 Å (6 O), In at 2.32 Å (5 O), In at 2.33 Å (5 O)", "other_H_Å": 2.113, "Bader_charge_e": 0.6}, {"nearest_O_Å": 2.478, "its_metals": "In at 1.86 Å (5 O), In at 2.25 Å (5 O)", "other_H_Å": 2.113, "Bader_charge_e": -0.45}]}, "end_over_the_start_eV": {"r²SCAN": 0.2, "HSE06": 0.13, "DD-PBE0": 0.13, "HISS": 0.17, "HSE06, relaxed": 0.14}, "barrier_eV": {"r²SCAN": 0.69, "HSE06": 0.71, "DD-PBE0": 0.73, "HISS": 0.82, "HSE06, relaxed": 0.71}, "barrier's_range_across_methods": {"eV": 0.13, "percent_of_their_mean": 18}, "zero-point_change_eV": -0.07, "rates": {"100 °C": {"prefactor_THz": 97.0, "log10_of_the_rate_per_second": {"r²SCAN": 4.7, "HSE06": 4.4, "DD-PBE0": 4.1, "HISS": 2.9, "HSE06, relaxed": 4.4}, "range_in_decades": 1.8, "H's_rate_over_D's": 3.9}, "250 °C": {"prefactor_THz": 34.0, "log10_of_the_rate_per_second": {"r²SCAN": 6.9, "HSE06": 6.7, "DD-PBE0": 6.5, "HISS": 5.6, "HSE06, relaxed": 6.7}, "range_in_decades": 1.3, "H's_rate_over_D's": 2.8}, "400 °C": {"prefactor_THz": 20.0, "log10_of_the_rate_per_second": {"r²SCAN": 8.1, "HSE06": 8.0, "DD-PBE0": 7.8, "HISS": 7.1, "HSE06, relaxed": 8.0}, "range_in_decades": 1.0, "H's_rate_over_D's": 2.4}}}, {"hop": "H₂ moves to another place", "saddles_on_the_way": 1, "H_moves_Å": [4.36, 4.72], "film's_change": {"furthest_move": "In by 0.85 Å", "move_over_0.5_Å": "1 In and 1 O", "bonds_broken": "1 In–O and 1 Ga–O", "bonds_made": "1 Ga–O"}, "saddle": {"its_unstable_mode_moves_most": "H", "hydrogen": [{"nearest_O_Å": 2.202, "other_H_Å": 0.748, "Bader_charge_e": -0.05}, {"nearest_O_Å": 1.883, "other_H_Å": 0.748, "Bader_charge_e": 0.03}], "atoms_within_3.5_Å_of_the_moving_H_xyz": "H 0.00 0.00 0.00; H 0.25 -0.36 -0.60; Ga -1.47 1.35 -0.92; O -2.19 0.02 0.23; O -0.32 2.27 0.17; O 0.84 0.15 2.17; O 1.67 -1.51 -1.08; In 1.95 -1.27 0.95; In -0.74 1.69 2.13; O -0.93 0.93 -2.62; Ga -2.73 -1.51 -0.68; O 3.19 0.21 0.15; Ga 0.27 -0.20 -3.48", "imaginary_wavenumber_cm⁻¹": 257}, "end": {"hydrogen_is": "H₂", "hydrogen": [{"nearest_O_Å": 2.256, "other_H_Å": 0.748, "Bader_charge_e": 0.01}, {"nearest_O_Å": 2.354, "other_H_Å": 0.748, "Bader_charge_e": -0.02}]}, "end_over_the_start_eV": {"r²SCAN": 0.38, "HSE06": 0.33, "DD-PBE0": 0.32, "HISS": 0.32, "HSE06, relaxed": 0.33}, "barrier_eV": {"r²SCAN": 0.9, "HSE06": 0.83, "DD-PBE0": 0.82, "HISS": 0.82, "HSE06, relaxed": 0.84}, "barrier's_range_across_methods": {"eV": 0.08, "percent_of_their_mean": 10}, "zero-point_change_eV": 0.03, "rates": {"100 °C": {"prefactor_THz": 0.35, "log10_of_the_rate_per_second": {"r²SCAN": -0.6, "HSE06": 0.3, "DD-PBE0": 0.5, "HISS": 0.5, "HSE06, relaxed": 0.2}, "range_in_decades": 1.1, "H's_rate_over_D's": 1.3}, "250 °C": {"prefactor_THz": 0.41, "log10_of_the_rate_per_second": {"r²SCAN": 2.9, "HSE06": 3.6, "DD-PBE0": 3.7, "HISS": 3.7, "HSE06, relaxed": 3.6}, "range_in_decades": 0.8, "H's_rate_over_D's": 1.3}, "400 °C": {"prefactor_THz": 0.44, "log10_of_the_rate_per_second": {"r²SCAN": 4.9, "HSE06": 5.4, "DD-PBE0": 5.5, "HISS": 5.5, "HSE06, relaxed": 5.4}, "range_in_decades": 0.6, "H's_rate_over_D's": 1.3}}}]}], "note_on_the_runs": "A run of rough relaxations has up to four, with the time of all and the steps of the longest.", "run_times": ["rough r²SCAN relaxations of a search, in our DFT code, 9 runs (182 atoms): 88 to 744 s each on 8 vCPUs (AMD EPYC, Intel Xeon).", "rough r²SCAN bands, with their saddles and descents, in our DFT code, 29 runs (182 atoms): 419 to 4,763 s each on 8 vCPUs (AMD EPYC, Intel Xeon).", "r²SCAN saddle search and single point, in our DFT code, 3 runs (182 atoms): 324 to 611 s each on 8 vCPUs (AMD EPYC, Intel Xeon).", "single points in HSE06, DD-PBE0, HISS, with the search for lower states, in our DFT code, 6 runs (182 atoms): 41 to 52 s each on one H100.", "HSE06 saddle search and single point, in our DFT code, 3 runs (182 atoms): 31 to 33 s each on one H100.", "r²SCAN relaxation and single point, in our DFT code, 3 runs (182 atoms): 180 to 272 s each on 8 vCPUs (AMD EPYC, Intel Xeon).", "HSE06 relaxation and single point, in our DFT code, 3 runs (182 atoms): 26 to 29 s each on one H100.", "the whole cell's rough r²SCAN force constants, by finite differences, in our DFT code, 4 runs (182 atoms): 214 to 272 s each on one H100."]}